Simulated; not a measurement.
{"title": "Diffusion of N through Pd, as an interstitial", "series": ["Light impurities in Pd, between the sites", "N in elemental metals, between the sites"], "method": "Plane-wave PAW DFT in VASP 6.6.1, in a neutral periodic cell of the ideal crystal, of fixed size, with no spin–orbit coupling. The supercells have no spin, though PBEsol tested the guest's main structures for a moment. The learned potentials PET-OMat-S 1.0 and PET-MAD-S 1.6 proposed structures and shaped the optimiser's steps, and give none of the values. r²SCAN relaxed them with quicker settings: a coarse 2×2×2 k-mesh, a smearing of 0.2 eV, a cutoff of 400 eV, and softer PAW datasets, some with fewer semicore shells. Those also gave the guest's force constants, by central differences with the host held still. Its final energies are single points at 500 eV, with the recommended or harder datasets, on a 5×5×5 mesh in the coarse mesh's density (Harris's energy), extrapolated from a smearing of 0.1 eV to none. For those each structure was given any symmetry that it had within 0.1 Å, and stretched to those datasets' lattice, which was relaxed at 800 eV. r²SCAN+rVV10, PBEsol and RPBE gave single points at those structures on the coarse mesh, stretched to each one's own lattice (for r²SCAN+rVV10 only to first order, by the pressure), and take r²SCAN's correction for the mesh and its force constants. Each relaxed its own gases and elements.", "search": "Between them the potentials found 5 forms and tried 38 paths. r²SCAN's runs on those that could matter numbered 3 for single points, 2 for relaxations and 1 for searches for saddles. Each new saddle that converged was followed down to its ends. Twenty random cases were searched again, harder and from another seed but with the same potentials. They gave no path that was over 0.02 eV (1%) lower. The guest may push out a host atom that stays near, but the crystal has no other defect. In a real film, grain boundaries are often much faster than the lattice.", "definitions": "A migration barrier is the highest saddle of the lowest path found on which the guest can travel without end in those directions, over its lowest form. Directions are on the conventional cell's three axes. The diffusivity is a lone interstitial's, from harmonic transition-state theory for each hop found, summed over the crystal's network of them. It counts only the guest's own vibrations, and leaves out the host's, tunnelling, recrossing, expansion, melting and changes of phase. The theory fails where a barrier is under a few kT, and an error of 0.1 eV is 0.75 decades at 400 °C. The activation energy and D₀ are those of the tangent to ln D against 1/kT. The permeability is the interstitials' steady flux times a film's thickness, with 1 bar of each named gas on one side and no guest on the other. It assumes a dilute solution, surfaces in equilibrium with the gases, and that no compound of the guest forms, so under a reactive gas it's only a coefficient, to be scaled down to the guest's real activity. A relaxation volume is the defect's swelling of the crystal at a fixed shape: the rise in the cell's pressure times its volume, over the bulk modulus for an even scaling of the perfect crystal. A free crystal's can differ much where the crystal is anisotropic or its atoms shift under pressure, and a small one even in sign. The strain energy is roughly what the even swelling would release, and hasn't been taken off.", "known_errors": "The main method was set against measurements of B, C, N or O in metals, few of which are the metals of chips: 17 activation energies were off by 11% on average (0.16 eV, at worst 0.59, and 8 too high), and their changes between hosts by 43%, with the right sign in 26 of the 27 large ones; 14 diffusivities were off by 1.3 decades on average (at worst 2.8, and 2 too high). That missed our marks for the diffusivities. Any other quantity here is unchecked. In tests, a still finer mesh moved barriers by up to 0.04 eV (3%) in eight cases, harder datasets at 600 eV by up to 0.01 eV (1%) in six, and a self-consistent density by as much in five. The fine mesh's own correction can be 0.2 eV (about 10%), so the path that the coarse one chose may not be quite the lowest. The cell's size wasn't tested. Relaxation volumes come from the coarse mesh, and were up to 12% off for five interstitials, and probably about 20% for copper's vacancy, though one doubtful test gave 50%. A hop that seemed to lie well under the highest had only one single point, which can miss its top.", "doubts": ["With spin, r²SCAN makes this crystal ferromagnetic, though PBEsol doesn't. These runs leave that out."], "host": {"name": "Pd", "structure": "face-centred cubic", "space_group": "Fm-3m (225)", "r²SCAN lattice constants, Å": [3.915, 3.915, 3.915], "r²SCAN bulk modulus, under a uniform stretch with no relaxation, GPa": 184, "supercell": "108 sites, about 12 Å or more from their images"}, "traps": "In r²SCAN, a vacancy binds this guest by 0.34 eV. Such traps lower the effective diffusivity, but not the steady permeation by interstitials.", "values": {"migration barrier in all three dimensions, eV": {"static": {"r²SCAN": 0.98, "r²SCAN+rVV10": 0.99, "PBEsol": 1.09, "RPBE": 0.89}, "with zero-point energies": {"r²SCAN": 0.97, "r²SCAN+rVV10": 0.99, "PBEsol": 1.09, "RPBE": 0.86}}, "agreement": "r²SCAN, r²SCAN+rVV10, PBEsol and RPBE put the lowest static barrier from 0.89 to 1.09 eV, a spread of 20% of r²SCAN's value.", "diffusivity": {"log₁₀ D, with D in m²/s": {"100 °C": {"r²SCAN": -19.7, "r²SCAN+rVV10": -19.9, "PBEsol": -21.2, "RPBE": -18.4}, "400 °C": {"r²SCAN": -13.9, "r²SCAN+rVV10": -13.9, "PBEsol": -14.6, "RPBE": -13.1}, "800 °C": {"r²SCAN": -11.2, "r²SCAN+rVV10": -11.2, "PBEsol": -11.6, "RPBE": -10.7}}, "activation energy at 400 °C, eV": {"r²SCAN": 0.97, "r²SCAN+rVV10": 0.98, "PBEsol": 1.09, "RPBE": 0.87}, "log₁₀ D₀ at 400 °C, with D₀ in m²/s": {"r²SCAN": -6.6, "r²SCAN+rVV10": -6.6, "PBEsol": -6.4, "RPBE": -6.6}}, "log₁₀ of the permeability, in atoms m⁻¹ s⁻¹": {"under N₂": {"100 °C": {"r²SCAN": -12.4, "r²SCAN+rVV10": -11.3, "PBEsol": -11.5, "RPBE": -16.2}, "400 °C": {"r²SCAN": 1.2, "r²SCAN+rVV10": 1.9, "PBEsol": 1.8, "RPBE": -0.9}, "800 °C": {"r²SCAN": 7.6, "r²SCAN+rVV10": 8.0, "PBEsol": 8.0, "RPBE": 6.3}}, "under NH₃ and H₂": {"100 °C": {"r²SCAN": -15.7, "r²SCAN+rVV10": -14.6, "PBEsol": -18.0, "RPBE": -17.3}, "400 °C": {"r²SCAN": 2.0, "r²SCAN+rVV10": 2.6, "PBEsol": 0.7, "RPBE": 1.1}, "800 °C": {"r²SCAN": 10.4, "r²SCAN+rVV10": 10.8, "PBEsol": 9.6, "RPBE": 9.8}}}}, "the lowest form, in r²SCAN": {"note": "This is the lowest form only without vibrations. With zero-point energies one whose nearest atoms are 6 Pd lies 0.02 eV under it, and the values with vibrations count that one.", "form": "The guest lies 1.69 Å from the nearest site, which is one of Pd.", "guest's nearest atoms' distances, Å": {"Pd": [1.88, 1.88, 1.88, 1.88]}, "guest's Bader charge, e": -0.61, "guest's Bader volume, Å³": 7.5, "quanta of the guest's vibrations, meV": [78, 78, 78], "relaxation volume, Å³": 11.7, "strain energy of the fixed cell, eV": 0.05, "atoms around the guest (x y z from it, Å)": "Pd 1.09 1.09 1.09; Pd -1.09 -1.09 1.09; Pd 1.09 -1.09 -1.09; Pd -1.09 1.09 -1.09; Pd 0.99 0.99 -2.96; Pd -0.99 -0.99 -2.96; Pd 0.99 -0.99 2.96; Pd -0.99 0.99 2.96; Pd -2.96 0.99 0.99; Pd 2.96 -0.99 0.99; Pd 0.99 -2.96 0.99; Pd -0.99 2.96 0.99; Pd -2.96 -0.99 -0.99; Pd 2.96 0.99 -0.99; Pd 0.99 2.96 -0.99; Pd -0.99 -2.96 -0.99"}, "the highest saddle for travel in all three dimensions, in r²SCAN": {"on a hop in which": "the guest moves 1.7 Å", "form": "The guest lies 1.62 Å from the nearest site, which is one of Pd.", "guest's nearest atoms' distances, Å": {"Pd": [1.87, 1.87, 1.87]}, "guest's Bader charge, e": -0.66, "guest's Bader volume, Å³": 7.7, "quanta of the guest's vibrations across the path, meV": [79, 80], "relaxation volume, Å³": 11.0, "strain energy of the fixed cell, eV": 0.04, "atoms around the guest (x y z from it, Å)": "Pd -0.60 0.60 1.66; Pd -0.60 -1.66 -0.60; Pd 1.66 0.60 -0.60; Pd 1.41 -1.41 1.41; Pd -0.49 0.49 -2.47; Pd -0.49 2.47 -0.49; Pd -2.47 0.49 -0.49; Pd 1.48 -1.48 -2.47; Pd -2.47 -1.48 1.48; Pd 1.48 2.47 1.48"}, "path": {"about": "These hops can be repeated without end, with any steps between forms that differ by under 0.35 Å, which are taken to have no barrier and aren't listed. Energies here are r²SCAN's with the quicker settings, which can be 0.1 eV or more off, over form A, which is the lowest. A form with no energy wasn't fully relaxed in DFT, and its shape may be a learned potential's.", "forms": {"A": {"energy, eV": 0.0, "form": "The guest lies 1.69 Å from the nearest site, which is one of Pd.", "guest's nearest atoms' distances, Å": {"Pd": [1.88, 1.88, 1.88, 1.88]}}, "B": {"energy, eV": -0.03, "form": "The guest lies 1.96 Å from the nearest site, which is one of Pd.", "guest's nearest atoms' distances, Å": {"Pd": [2.03, 2.03, 2.03, 2.03, 2.03, 2.03]}}}, "hops": [{"from": "B", "to": "A", "in which": "the guest moves 1.7 Å", "top, eV": 0.94}, {"from": "A", "to": "B", "in which": "the guest moves 1.7 Å", "top, eV": 0.94}]}, "run_times": ["a perfect crystal, relaxed in r²SCAN in VASP, 3 runs (1 atoms): 55 to 82 s each on 32 vCPUs (AMD EPYC).", "a perfect crystal, relaxed in PBEsol in VASP, 2 runs (1 atoms): 44 to 87 s each on 32 vCPUs (AMD EPYC).", "a perfect crystal, relaxed in RPBE in VASP, 2 runs (1 atoms): 51 to 67 s each on 32 vCPUs (AMD EPYC).", "a perfect crystal, relaxed in r²SCAN+rVV10 in VASP, 2 runs (1 atoms): 38 to 64 s each on 32 vCPUs (AMD EPYC).", "a reference gas, relaxed in r²SCAN in VASP, with its vibrations, 3 runs (2 to 4 atoms): 197 to 542 s each on 16 vCPUs (AMD EPYC).", "a reference gas, relaxed in PBEsol in VASP, with its vibrations, 3 runs (2 to 4 atoms): 131 to 211 s each on 16 vCPUs (AMD EPYC).", "a reference gas, relaxed in RPBE in VASP, with its vibrations, 3 runs (2 to 4 atoms): 90 to 210 s each on 16 vCPUs (AMD EPYC).", "a reference gas, relaxed in r²SCAN+rVV10 in VASP, with its vibrations, 3 runs (2 to 4 atoms): 550 to 1,448 s each on 16 vCPUs (AMD EPYC).", "single points in r²SCAN and r²SCAN+rVV10 in VASP, with Bader charges by critic2, and r²SCAN's levels on the fine mesh, 4 runs (108 to 109 atoms): 3,968 to 5,097 s each on 32 vCPUs (AMD EPYC, Intel Xeon).", "a PBEsol single point in VASP, on the coarse mesh, 4 runs (108 to 109 atoms): 579 to 1,119 s each on 16 vCPUs (AMD EPYC, Intel Xeon).", "a RPBE single point in VASP, on the coarse mesh, 4 runs (108 to 109 atoms): 672 to 1,717 s each on 16 vCPUs (AMD EPYC, Intel Xeon).", "a search for forms and paths with the learned potential PET-OMat-S 1.0, which only proposes structures (109 atoms): 261 s on 8 vCPUs (Intel Xeon).", "a search for forms and paths with the learned potential PET-MAD-S 1.6, which only proposes structures (109 atoms): 603 s on 8 vCPUs (AMD EPYC).", "the choice of the next runs, with any further paths from the learned potential PET-OMat-S 1.0, 3 runs: 2 s each on 4 vCPUs (AMD EPYC, Intel Xeon).", "a r²SCAN single point in VASP, to screen a proposed structure, 3 runs (109 atoms): 1,259 to 1,514 s each on 16 vCPUs (AMD EPYC, Intel Xeon).", "a r²SCAN relaxation in VASP, with the guest's force constants, 2 runs (109 atoms): 3,027 to 6,842 s each on 32 vCPUs (AMD EPYC).", "a r²SCAN search for a saddle in VASP, with the guest's force constants and a descent to its ends (109 atoms): 4,932 s on 32 vCPUs (AMD EPYC).", "PBEsol single points in VASP, with and without spin, 2 runs (109 atoms): 2,120 to 2,765 s each on 16 vCPUs (AMD EPYC, Intel Xeon)."]}